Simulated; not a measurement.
{"property": "nucleation of a metal on a surface: a small cluster, flat against heaped", "metal": "Pd", "atoms": 3, "substrate": "Ru(0001), with a quarter layer of O in hcp hollows (2×2)", "series": ["Pd clusters on Ru(0001), with a quarter layer of O in hcp hollows (2×2), by the number of atoms", "Clusters of 3 atoms on Ru(0001), with a quarter layer of O in hcp hollows (2×2), by the metal", "Clusters of 3 Pd atoms, by the substrate"], "slab": "The slab was cut from the bulk crystal, with 4 atomic layers. The lowest 2 are held at the bulk's places. Its cell has 68 atoms.", "method": "Plane-wave PAW DFT, with a dipole correction, a 3×3 k-mesh and 0.15 eV of Gaussian smearing, from which the energies are extrapolated to none. r²SCAN+rVV10 (cutoff 570 eV) chose the structures. RPBE (510 eV) and PBEsol (510 eV) relaxed those again wherever they give a value, with no wider search. All are on r²SCAN+rVV10's lattice. In the DFT code each final energy had a search for lower electronic states with collinear spins, which doesn't try every magnetic order. There is no spin–orbit, zero-point or thermal term, and no vibrations were calculated. The free atom is in each method's lowest state, which needn't be the real atom's.", "search": "The learned potentials PET-MAD-S v1.6.0 and PET-OMat-S v1.0.0 (with D3) and a third one relaxed 370 random, grown and altered starts, and any that split or came within 4.3 Å of its periodic image was dropped. r²SCAN+rVV10 at 450 eV on a 2×2 k-mesh shifted off Γ began to relax 11 of their low structures, and went on with 4, of which 2 had the full settings. A potential also chose some of the relaxations' steps, but every structure here ends on DFT's own forces (at most 0.06 eV/Å, or 0.08 in the other relaxed methods).", "definitions": "A cluster is heaped if an atom sits on top of others, or stands over 1.2 Å above one and clearly further from the slab, so an upright one counts. Any other is called flat, and can be tilted, puckered or even three-dimensional. Either may be a saddle. One under which a bond of the slab has parted counts apart, as reacted. Reactions, alloying and defects weren't searched for. But for their difference, the energies are of the lower of flat and heaped, and a positive binding is a gain.", "known_errors": "This method missed our own marks against measurements. In r²SCAN+rVV10, dimers' binding on metals had a median error of 47% (0.09 eV; always guessing the measured median gives 34%), too strong in 6 of 14, with the right sign in 10 of 11 changes over 0.1 eV. Lone atoms' binding, nearly all on metals, had a median error of 26% (0.53 eV; always guessing the measured median gives 15%), too strong in 21 of 26, with the right sign in 48 of 62 changes over 0.1 eV. Whether the flat cluster of six is the lower gave the observed wetting in 50 of 59 pairs, and wrongly said 'wets' in 9 and 'does not wet' in 0, while guessing that metals alone are wetted gets 50. No nitride, silica or passivated face was among these. A search of twice the effort from another seed, on 25 random pairs of this sort, ended over 0.1 eV lower for 8 of 129 structures and as much higher for 1 (by at most 1.2 eV, or 11% of that one's binding against free atoms). It found 6 forms that the first hadn't, and missed 3. With a denser mesh (and a metal one layer thicker) or a wider sheet, the binding per atom of 12 clusters of four against free atoms moved by at most 0.09 eV (2%). Heaped less flat moved by at most 0.11 eV (10% of its mean size), but for one case whose new search missed the lowest heap, by 2.0 eV.", "doubts": ["Bulk Pd is magnetic in r²SCAN+rVV10 and RPBE, which the real metal isn't.", "Some of these results are doubtful; see the notes after them."], "energies_eV": {"binding per atom, against lone adatoms": {"r²SCAN+rVV10": 0.16, "RPBE": 0.04, "PBEsol": 0.19}, "binding of the last atom, against a lone adatom": {"r²SCAN+rVV10": 0.41, "RPBE": 0.21, "PBEsol": 0.45}, "energy per atom over the bulk metal": {"r²SCAN+rVV10": 0.58, "RPBE": 0.42, "PBEsol": 0.58}, "binding per atom, against free atoms": {"r²SCAN+rVV10": 3.86, "RPBE": 2.67, "PBEsol": 3.86}}, "agreement_on_the_sign": {"binding per atom, against lone adatoms": "too close to tell, as a value is within 0.04 eV of zero"}, "forms_not_found": {"heaped": "The potentials' search gave no heaped structure, so DFT tried none."}, "reacted_over_the_lowest_intact_in_r²SCAN+rVV10_eV": -0.27, "structures_in_r²SCAN+rVV10": {"surface_cell_ang": [[10.79, 0.0], [-5.39, 9.34]], "flat": {"shape": "planar", "raised_atoms": 0, "distances_between_neighbours_ang": [2.76, 2.76, 2.76], "each_atom's_nearest_in_the_slab_ang": ["Ru 2.61, Ru 2.61, Ru 2.71, O 2.95, O 2.96", "Ru 2.61, Ru 2.61, Ru 2.71, O 2.96, O 2.96", "Ru 2.61, Ru 2.61, Ru 2.71, O 2.95, O 2.96"], "heights_over_the_clean_slab's_highest_atom_but_H_ang": [1.0, 1.0, 1.0], "largest_move_of_a_slab_atom_but_H_ang": 0.1, "bader_charge_e": -0.14, "atoms'_Hirshfeld_moments_muB": [0.0, 0.0, 0.0], "moment_of_the_cell_muB": 0.0, "work_function_eV": 4.54, "binding_within_the_cluster_lifted_off_and_frozen_eV": 3.62, "binding_of_that_frozen_cluster_to_the_slab_eV": 7.95, "distance_to_its_periodic_image_ang": 8.0, "atoms_from_its_middle_ang": ["Pd 0.00 -1.59 0.00", "Pd -1.38 0.80 0.00", "Pd 1.38 0.80 0.00"], "nearest_slab_atoms_ang": ["Ru 1.29 -2.38 -2.12", "Ru 2.71 0.07 -2.12", "Ru -1.42 2.31 -2.12", "Ru -2.71 0.07 -2.12", "Ru -1.29 -2.38 -2.12", "Ru 1.42 2.31 -2.12", "Ru 0.00 0.00 -2.19", "O 2.78 -1.61 -1.00", "O -2.79 -1.61 -1.00", "O 0.00 3.22 -1.00"]}, "reacted": {"shape": "planar", "distances_between_neighbours_ang": [2.67, 2.7, 2.74], "each_atom's_nearest_in_the_slab_ang": ["Ru 2.61, Ru 2.63, Ru 2.69, O 2.91", "Ru 2.62, Ru 2.63, Ru 2.67, O 2.79", "Ru 2.60, Ru 2.60, Ru 2.66, O 2.77"], "heights_over_the_clean_slab's_highest_atom_but_H_ang": [0.99, 0.97, 0.89], "slab_bonds_parted": {"O–Ru": 2}, "largest_move_of_a_slab_atom_but_H_ang": 2.64, "bader_charge_e": -0.17, "atoms'_Hirshfeld_moments_muB": [0.0, 0.0, 0.0], "moment_of_the_cell_muB": 0.0, "work_function_eV": 4.65, "distance_to_its_periodic_image_ang": 8.0, "atoms_from_its_middle_ang": ["Pd 1.35 -0.83 0.04", "Pd 0.01 1.56 0.02", "Pd -1.35 -0.73 -0.06"], "nearest_slab_atoms_ang": ["Ru -2.73 -1.54 -2.11", "Ru -1.33 0.85 -2.13", "Ru 0.10 -1.57 -2.13", "Ru -0.03 3.09 -2.11", "Ru 2.68 -1.60 -2.09", "Ru 1.36 0.76 -2.14", "O -2.60 -3.08 -0.84", "O 1.38 3.82 -0.91", "O 4.09 -0.77 -0.93"]}}, "lone_adatom": {"binding_against_the_free_atom_eV": {"r²SCAN+rVV10": 3.69, "RPBE": 2.63, "PBEsol": 3.67}, "in_r²SCAN+rVV10": {"each_atom's_nearest_in_the_slab_ang": ["Ru 2.59, Ru 2.59, Ru 2.59"], "heights_over_the_clean_slab's_highest_atom_but_H_ang": [1.0], "largest_move_of_a_slab_atom_but_H_ang": 0.04, "bader_charge_e": -0.03, "atoms'_Hirshfeld_moments_muB": [0.0], "moment_of_the_cell_muB": 0.0, "work_function_eV": 4.79}}, "free_atom's_unpaired_electrons": {"r²SCAN+rVV10": 0.0, "RPBE": 0.0, "PBEsol": 0.0}, "bulk_metal_cohesive_energy_eV": {"r²SCAN+rVV10": 4.44, "RPBE": 3.09, "PBEsol": 4.44}, "clean_slab_in_r²SCAN+rVV10": {"work_function_eV": 5.3}, "other_runs": "Those of the lone adatom, the clean slab and the other references are in this pair's record of two atoms, and each smaller cluster's in its own.", "notes_on_the_results": {"doubts": ["With 3 Pd a reacted structure lies lower in r²SCAN+rVV10, so the intact ones that the energies use are only metastable.", "The clean slab is magnetic in r²SCAN+rVV10, which may be an artefact, and the energies there include whatever of that magnetism the metal quenches."]}, "run_times": ["relaxations with a learned potential, and not DFT, 3 runs (71 atoms): 1 to 12 s each on one shared H100.", "search for a cluster's structures on the learned potential PET-MAD-S v1.6.0 (71 atoms): 415 s on 8 vCPUs (AMD EPYC).", "search for a cluster's structures on the learned potential PET-OMat-S v1.0.0 (71 atoms): 176 s on 8 vCPUs (Intel Xeon).", "r²SCAN+rVV10 points of a first look at a cluster, in the DFT code, 4 runs (71 atoms): 104 to 182 s each on 8 vCPUs (AMD EPYC, AMD EPYC 9755, Intel Xeon).", "r²SCAN+rVV10 points of a first look at a cluster (first steps chosen on PET-MAD-S v1.6.0, corrected to them), in the DFT code, 2 runs (71 atoms): 107 to 210 s each on 8 vCPUs (Intel Xeon).", "r²SCAN+rVV10 points of a first look at a cluster (first steps chosen on PET-OMat-S v1.0.0, corrected to them), in the DFT code, 5 runs (71 atoms): 143 to 194 s each on 8 vCPUs (AMD EPYC 9755, Intel Xeon).", "r²SCAN+rVV10 points that relax a cluster, with the search for lower states (first steps chosen on PET-MAD-S v1.6.0, corrected to them), in the DFT code (71 atoms): 5,226 s on 16 vCPUs (Intel Xeon).", "r²SCAN+rVV10 points that relax a cluster, with the search for lower states (first steps chosen on PET-OMat-S v1.0.0, corrected to them), in the DFT code (71 atoms): 12,064 s on 16 vCPUs (Intel Xeon).", "RPBE points that relax a cluster, with the search for lower states (first steps chosen on PET-MAD-S v1.6.0, corrected to them), in the DFT code (71 atoms): 417 s on 16 vCPUs (AMD EPYC).", "PBEsol points that relax a cluster, with the search for lower states (first steps chosen on PET-MAD-S v1.6.0, corrected to them), in the DFT code (71 atoms): 976 s on 16 vCPUs (Intel Xeon).", "r²SCAN+rVV10 single points of a cluster lifted off its slab, with the search for lower states, in the DFT code (3 atoms): 217 s on 8 vCPUs (Intel Xeon)."]}